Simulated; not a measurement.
{"reaction": "Sn(N(CH3)2)4 + Si2H6 → SnH(N(CH3)2)3 + CH3N(CH3)SiH2SiH3", "what": "Exchange of ligands in the gas: N(CH3)2 on Sn changes places with H on the Si of Si2H6.", "about": "One reaction of two uncharged molecules in the gas. The first is a precursor for atomic layer or chemical vapour deposition, a fragment of one or the product of its earlier exchanges, and the other a co-reactant, etchant, by-product or radical that it may meet. Such reactions run where doses overlap, and are only analogues of those on a surface. The reaction was listed by rule, so the same pair may react faster in another way, and its molecules may never have been made. Each is taken as a monomer, though some, such as BH3 and many of Al's, dimerise. Formulas show which atoms are joined, and no multiple bonds.", "method": {"program": "PySCF 2.15.1, in Gaussian basis sets with density fitting. Elements beyond Kr have scalar-relativistic core potentials, and lighter ones no relativity.", "search": "The learned potential OrbMol-v2 searched each molecule's shapes, conformers and spins. It sought the path from random guesses with the bonds half made, and by drawing the free molecules together, and followed each saddle down on both sides. Isomers of one complex are taken to interconvert freely.", "structures": "The lowest few forms of each molecule and the lowest path's saddles were relaxed in ωB97X-D3(BJ), in def2-TZVP with def2-SVP on C and H. So were that path's intermediates, and the reactants' complex and the deepest one where the potential binds them by over 34 kJ/mol, in one whole spin. That functional also gave the harmonic vibrations (by finite differences), the dipoles, the Mayer bond orders and the Hirshfeld charges, whose free atoms are spherical, spin-restricted Hartree–Fock ones.", "energies": "Single points on those structures in def2-TZVPD, with no counterpoise correction. ωB97M-V is the main method, and each molecule has the spin that is lowest in it. Open shells are unrestricted, and so is a singlet saddle, pair's complex or molecule with a partly filled d shell, where ωB97X-D3(BJ) finds that lower. Those states were tested for stability only in that functional, from which the others start. The d⁰ molecules of Cr, Ru and Os were tested too, unless a doubt says otherwise, but are taken as open shells only where all four functionals prefer that by 8 kJ/mol or more, since exact exchange favours it. Other singlet molecules are restricted and untested. r²SCAN has no exact exchange, and usually puts barriers too low. Spin–orbit coupling is left out, but for the levels of free O, OH and halogen atoms, which are from separate first-order PBE0 runs in our DFT code.", "thermal_terms": "Ideal gases at 1 bar, of rigid rotors with unscaled harmonic vibrations, each in one conformer. The entropy of modes under about 100 cm⁻¹ is damped by Grimme's formula. All the methods share these terms.", "rates": "Transition-state theory from the free reactants over each saddle, with Eckart's tunnelling. That is in series with their meeting, as hard spheres 5 Å across, and with the products' parting, by detailed balance with such a meeting (or for a single product, with its falling apart at kT/h). They're forward rates, in the limit of high pressure, with any complex in a steady state. An error of 10 kJ/mol changes one eightfold at 300 °C. The shared entropies' error can be tenfold too, and isn't in the spread."}, "known_errors": ["Against measurements on small molecules, ωB97M-V missed three of our five marks. Its reaction enthalpies are off by 7 kJ/mol on average (8%) in 27 cases with no transition metal, which passed, and by 20 (24%) in 14 with one, which missed. Its 16 rates of abstraction are off threefold on average, which passed. Its 12 other rates are off twentyfold, and their changes between like cases by 106%, which missed. The worst are its only two of transition metals: Ti(NMe2)4 with NH3 is ten million times too slow, for no known reason, and Fe(CO)4 with H2, which changes spin, 20,000 times too fast. Its 20 activation energies are off by 7 kJ/mol (42%), which missed. In that order CCSD(T), which lacks that Ti case, is off by 6%, 16%, elevenfold, eightfold and 21%. Four more cases have no calculated rate. Nearly all the rates are of silanes and germanes, and none is of Mo, W, Ru, Rh or Ir, nor of an exchange between centres, a silylation, an addition to an oxo or a transfer of O.", "In 47 random cases with a rate, most of them small, a separate search from other random starts gave one over ten times higher in 1 (2%), by 300,000 times, and over ten times lower in 2.", "DFT refines only the potential's lowest saddle for a stage, unless that fails. "], "molecules": {"Sn(N(CH3)2)4": {"spin": "singlet", "reacting_bonds": ["Sn–N 2.01 Å, order 0.87"], "charges_e": ["Sn +0.66"], "dipole_D": 0.01, "symmetry_number": 4}, "Si2H6": {"spin": "singlet", "reacting_bonds": ["Si–H 1.49 Å, order 0.95"], "charges_e": ["Si +0.20"], "dipole_D": 0.0, "symmetry_number": 6}, "SnH(N(CH3)2)3": {"spin": "singlet", "reacting_bonds": ["Sn–H 1.71 Å, order 0.94"], "charges_e": ["Sn +0.60"], "dipole_D": 0.48, "symmetry_number": 1}, "CH3N(CH3)SiH2SiH3": {"spin": "singlet", "reacting_bonds": ["Si–N 1.72 Å, order 1.12"], "charges_e": ["Si +0.26"], "dipole_D": 1.26, "symmetry_number": 1}}, "reaction_enthalpy_at_298_K_kJ_mol": {"ωB97M-V": -38.0, "PW6B95-D3(BJ)": -38.2, "PBE0-D3(BJ)": -39.3, "r²SCAN-D4": -37.3, "range": "2.0 kJ/mol, 5% of their mean size", "signs": "agree"}, "of_which_zero_point_kJ_mol": 0.7, "reaction_entropy_at_298_K_J_mol_K": 41.7, "ωB97M-V_reaction_free_energy_at_1_bar_kJ_mol": {"100 °C": -53.7, "200 °C": -58.0, "300 °C": -62.3, "400 °C": -66.6}, "paths": [{"whole_spin": "singlet", "tries": 224, "path": "The lowest found. A lower one may exist.", "stages": [{"saddle_between": "the reactants' complex and the products' complex, by descents on the potential, whose saddle is like this one", "imaginary_mode_cm-1": "87i", "enthalpy_over_the_free_reactants_at_298_K_kJ_mol": {"ωB97M-V": 28.6, "PW6B95-D3(BJ)": 21.4, "PBE0-D3(BJ)": 19.2, "r²SCAN-D4": 21.0, "range": "9.4 kJ/mol, 42% of their mean size", "signs": "agree"}, "of_which_zero_point_kJ_mol": 10.4, "entropy_at_298_K_J_mol_K": -188.2, "parting": ["Sn–N 2.15 Å, order 0.51", "Si–H 1.62 Å, order 0.57"], "forming": ["Sn–H 2.11 Å, order 0.30", "Si–N 1.96 Å, order 0.65"], "other_bonds_between_the_two": ["Sn–Si 3.04 Å, order 0.14"], "charge_on_the_first_reactants_atoms_e": 0.21, "structure_Å": "Sn 0.00 0.00 0.00; C -2.61 -0.89 -1.11; H -3.06 -1.32 -2.01; H -3.18 -1.26 -0.23; H -2.74 0.20 -1.16; N -1.20 -1.22 -1.05; C -0.95 -2.65 -1.01; H -1.30 -3.13 -1.94; H -1.47 -3.16 -0.16; H 0.13 -2.86 -0.91; C 1.15 -1.65 2.38; H 1.04 -1.91 3.45; H 2.21 -1.47 2.16; H 0.80 -2.49 1.78; N 0.34 -0.46 2.08; C 0.82 0.72 2.82; H 0.72 0.54 3.91; H 0.22 1.60 2.55; H 1.87 0.94 2.60; C -1.26 2.79 0.00; H -1.93 2.93 -0.87; H -1.85 2.35 0.81; H -0.95 3.80 0.33; N -0.10 1.98 -0.30; C 0.70 2.53 -1.39; H 1.56 1.88 -1.61; H 0.11 2.65 -2.32; H 1.09 3.53 -1.12; C 1.94 -0.96 -2.10; H 2.32 -0.13 -2.73; H 2.65 -1.80 -2.22; H 0.97 -1.27 -2.52; N 1.80 -0.58 -0.71; C 3.03 -0.05 -0.16; H 2.90 0.28 0.87; H 3.42 0.81 -0.74; H 3.83 -0.82 -0.16; Si -3.59 0.32 3.14; H -4.50 0.41 1.96; H -3.32 1.73 3.57; H -4.33 -0.33 4.26; Si -1.55 -0.68 2.53; H -1.07 -1.05 3.92; H -1.64 0.35 1.27; H -1.84 -1.96 1.83"}]}], "rates": {"°C": [100, 200, 300, 400], "log10_rate_constant_cm3_per_molecule_and_s": {"ωB97M-V": [-20.2, -19.1, -18.4, -17.8], "PW6B95-D3(BJ)": [-19.2, -18.3, -17.7, -17.3], "PBE0-D3(BJ)": [-18.9, -18.1, -17.5, -17.1], "r²SCAN-D4": [-19.1, -18.3, -17.7, -17.2], "range": [1.3, 1.0, 0.9, 0.7]}, "ωB97M-V_log10_chance_per_collision": [-10.7, -9.7, -9.0, -8.4], "ωB97M-V_limited_at_300_°C_by": "a saddle", "ωB97M-V_tunnelling_factor_at_the_highest_saddle": [1.0, 1.0, 1.0, 1.0]}, "run_times": ["search over shapes, conformers and spins, with the learned potential OrbMol-v2, 2 runs (29 to 37 atoms): 147 to 261 s each on 16 vCPUs (AMD EPYC).", "ωB97X-D3(BJ) relaxations and vibrations, and single points in four functionals, in PySCF, 2 runs (29 to 37 atoms): 1,581 to 5,681 s each on 16 vCPUs (AMD EPYC).", "search over shapes, conformers and spins, with the learned potential OrbMol-v2, 2 runs (8 to 16 atoms): 16 to 35 s each on 4 vCPUs (AMD EPYC, Intel Xeon).", "ωB97X-D3(BJ) relaxations and vibrations, and single points in four functionals, in PySCF (8 atoms): 60 s on 4 vCPUs (AMD EPYC).", "ωB97X-D3(BJ) relaxations and vibrations, and single points in four functionals, in PySCF (16 atoms): 372 s on 8 vCPUs (AMD EPYC).", "search for a reaction's path, with the learned potential OrbMol-v2 (45 atoms): 4,429 s on 16 vCPUs (AMD EPYC).", "ωB97X-D3(BJ) saddle search and vibrations, and single points in four functionals, in PySCF (45 atoms): 11,158 s on 32 vCPUs (AMD EPYC).", "search for a reaction's path, with the learned potential OrbMol-v2 (45 atoms): 3,089 s on 32 vCPUs (AMD EPYC)."]}